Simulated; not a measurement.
{"formula": "LaAs3O9", "space_group": "C222_1", "property": "infrared spectrum", "method": {"name": "r²SCAN, from the harmonic vibrations at Γ and the Born charges", "program": "dft", "known_error": "In our tests of r²SCAN on 200 measured infrared and Raman lines of 41 crystals, half of the frequencies were within 1.6% and nine in ten within 7%, soft ones worst, but no intensity was compared with a measurement."}, "notes": ["By symmetry, the optical modes are 18A, seen in Raman spectra alone; and 20B1 + 19B2 + 18B3, seen in both Raman and infrared spectra.", "Only a few kinds of bond are examined in naming a mode's motion, so it may also stretch others.", "The lines are at their harmonic, transverse frequencies. Stability away from Γ wasn't calculated. Intensities are areas, averaged over directions and for a mole of the formula as it's written. A relative one has the largest as 100, and is null where symmetry forbids the line. Brackets give the direction of the field that is absorbed. Only the main shares of the kinetic energy are given.", "The remaining notes are on the crystal's structure and ground state.", "The gap in r²SCAN is typically 20 to 30% too narrow, by our tests."], "caution": "Some of these results are doubtful; see the notes after them.", "values": {"infrared_active_lines": 57, "strongest_line_cm-1": 959, "its_intensity_km_per_mol": 1226, "total_intensity_km_per_mol": 8342, "highest_polar_longitudinal_frequency_cm-1": 1027, "lines": [{"frequency_cm-1": 12, "symmetry": "B2 (∥ b)", "relative_intensity": 0, "raman_active": true, "kinetic_energy": "O 91%"}, {"frequency_cm-1": 27, "symmetry": "B1 (∥ c)", "relative_intensity": 0, "raman_active": true, "kinetic_energy": "O 53%, La 24%, As 24%"}, {"frequency_cm-1": 41, "symmetry": "B1 (∥ c)", "relative_intensity": 0, "raman_active": true, "kinetic_energy": "O 70%, As 28%"}, {"frequency_cm-1": 50, "symmetry": "B3 (∥ a)", "relative_intensity": 0, "raman_active": true, "kinetic_energy": "As 54%, O 46%"}, {"frequency_cm-1": 66, "symmetry": "A", "relative_intensity": null, "raman_active": true, "kinetic_energy": "La 37%, As 36%, O 27%"}, {"frequency_cm-1": 73, "symmetry": "B1 (∥ c)", "relative_intensity": 0, "raman_active": true, "kinetic_energy": "O 43%, As 41%, La 16%"}, {"frequency_cm-1": 82, "symmetry": "B1 (∥ c)", "relative_intensity": 2, "raman_active": true, "kinetic_energy": "La 45%, As 32%, O 23%"}, {"frequency_cm-1": 86, "symmetry": "B2 (∥ b)", "relative_intensity": 0, "raman_active": true, "kinetic_energy": "La 60%, As 26%"}, {"frequency_cm-1": 104, "symmetry": "B1 (∥ c)", "relative_intensity": 3, "raman_active": true, "kinetic_energy": "O 66%, La 18%, As 17%"}, {"frequency_cm-1": 105, "symmetry": "B2 (∥ b)", "relative_intensity": 1, "raman_active": true, "kinetic_energy": "As 45%, O 33%, La 22%"}, {"frequency_cm-1": 109, "symmetry": "B3 (∥ a)", "relative_intensity": 2, "raman_active": true, "kinetic_energy": "O 67%, La 18%, As 16%"}, {"frequency_cm-1": 113, "symmetry": "A", "relative_intensity": null, "raman_active": true, "kinetic_energy": "As 38%, O 37%, La 26%"}, {"frequency_cm-1": 134, "symmetry": "B3 (∥ a)", "relative_intensity": 7, "raman_active": true, "kinetic_energy": "O 52%, As 30%, La 18%"}, {"frequency_cm-1": 140, "symmetry": "A", "relative_intensity": null, "raman_active": true, "kinetic_energy": "O 78%, As 21%"}, {"frequency_cm-1": 144, "symmetry": "B2 (∥ b)", "relative_intensity": 0, "raman_active": true, "kinetic_energy": "O 68%, As 24%"}, {"frequency_cm-1": 155, "symmetry": "B1 (∥ c)", "relative_intensity": 4, "raman_active": true, "kinetic_energy": "O 56%, La 33%"}, {"frequency_cm-1": 165, "symmetry": "B2 (∥ b)", "relative_intensity": 11, "raman_active": true, "kinetic_energy": "O 53%, La 34%"}, {"frequency_cm-1": 166, "symmetry": "B1 (∥ c)", "relative_intensity": 12, "raman_active": true, "kinetic_energy": "O 51%, As 32%, La 17%"}, {"frequency_cm-1": 171, "symmetry": "B3 (∥ a)", "relative_intensity": 13, "raman_active": true, "kinetic_energy": "O 79%, La 17%"}, {"frequency_cm-1": 179, "symmetry": "A", "relative_intensity": null, "raman_active": true, "kinetic_energy": "O 82%, As 17%"}, {"frequency_cm-1": 179, "symmetry": "B2 (∥ b)", "relative_intensity": 10, "raman_active": true, "kinetic_energy": "O 37%, La 33%, As 31%"}, {"frequency_cm-1": 183, "symmetry": "A", "relative_intensity": null, "raman_active": true, "kinetic_energy": "O 41%, As 30%, La 29%"}, {"frequency_cm-1": 191, "symmetry": "B1 (∥ c)", "relative_intensity": 0, "raman_active": true, "kinetic_energy": "O 77%"}, {"frequency_cm-1": 192, "symmetry": "B3 (∥ a)", "relative_intensity": 9, "raman_active": true, "kinetic_energy": "O 52%, As 37%"}, {"frequency_cm-1": 202, "symmetry": "B2 (∥ b)", "relative_intensity": 2, "raman_active": true, "kinetic_energy": "O 64%, As 33%"}, {"frequency_cm-1": 212, "symmetry": "B3 (∥ a)", "relative_intensity": 10, "raman_active": true, "kinetic_energy": "O 94%"}, {"frequency_cm-1": 219, "symmetry": "A", "relative_intensity": null, "raman_active": true, "kinetic_energy": "O 84%"}, {"frequency_cm-1": 234, "symmetry": "B1 (∥ c)", "relative_intensity": 2, "raman_active": true, "kinetic_energy": "O 76%, As 23%"}, {"frequency_cm-1": 235, "symmetry": "B2 (∥ b)", "relative_intensity": 0, "raman_active": true, "kinetic_energy": "O 80%, As 19%"}, {"frequency_cm-1": 236, "symmetry": "B3 (∥ a)", "relative_intensity": 1, "raman_active": true, "kinetic_energy": "O 76%, As 24%"}, {"frequency_cm-1": 253, "symmetry": "A", "relative_intensity": null, "raman_active": true, "kinetic_energy": "O 84%, As 15%"}, {"frequency_cm-1": 261, "symmetry": "A", "relative_intensity": null, "raman_active": true, "kinetic_energy": "O 70%, As 30%"}, {"frequency_cm-1": 262, "symmetry": "B3 (∥ a)", "relative_intensity": 4, "raman_active": true, "kinetic_energy": "O 85%"}, {"frequency_cm-1": 270, "symmetry": "B2 (∥ b)", "relative_intensity": 0, "raman_active": true, "kinetic_energy": "O 64%, As 32%"}, {"frequency_cm-1": 274, "symmetry": "B1 (∥ c)", "relative_intensity": 10, "raman_active": true, "kinetic_energy": "O 77%, As 23%"}, {"frequency_cm-1": 289, "symmetry": "B1 (∥ c)", "relative_intensity": 4, "raman_active": true, "kinetic_energy": "O 53%, As 39%"}, {"frequency_cm-1": 295, "symmetry": "B2 (∥ b)", "relative_intensity": 4, "raman_active": true, "kinetic_energy": "O 87%"}, {"frequency_cm-1": 295, "symmetry": "B1 (∥ c)", "relative_intensity": 0, "raman_active": true, "kinetic_energy": "O 76%, As 24%"}, {"frequency_cm-1": 298, "symmetry": "B2 (∥ b)", "relative_intensity": 28, "raman_active": true, "kinetic_energy": "O 76%, As 23%"}, {"frequency_cm-1": 311, "symmetry": "A", "relative_intensity": null, "raman_active": true, "kinetic_energy": "O 77%, As 23%"}, {"frequency_cm-1": 315, "symmetry": "B3 (∥ a)", "relative_intensity": 13, "raman_active": true, "kinetic_energy": "O 78%, As 22%"}, {"frequency_cm-1": 321, "symmetry": "B1 (∥ c)", "relative_intensity": 8, "raman_active": true, "kinetic_energy": "O 80%, As 20%"}, {"frequency_cm-1": 328, "symmetry": "A", "relative_intensity": null, "raman_active": true, "kinetic_energy": "O 84%, As 15%"}, {"frequency_cm-1": 339, "symmetry": "B3 (∥ a)", "relative_intensity": 18, "raman_active": true, "kinetic_energy": "O 70%, As 27%"}, {"frequency_cm-1": 342, "symmetry": "B2 (∥ b)", "relative_intensity": 2, "raman_active": true, "kinetic_energy": "O 60%, As 39%"}, {"frequency_cm-1": 352, "symmetry": "B3 (∥ a)", "relative_intensity": 2, "raman_active": true, "kinetic_energy": "O 79%, As 21%"}, {"frequency_cm-1": 372, "symmetry": "A", "relative_intensity": null, "raman_active": true, "kinetic_energy": "O 61%, As 37%"}, {"frequency_cm-1": 384, "symmetry": "B2 (∥ b)", "relative_intensity": 2, "raman_active": true, "kinetic_energy": "O 72%, As 27%"}, {"frequency_cm-1": 386, "symmetry": "A", "relative_intensity": null, "raman_active": true, "kinetic_energy": "O 78%, As 22%"}, {"frequency_cm-1": 395, "symmetry": "B1 (∥ c)", "relative_intensity": 3, "raman_active": true, "kinetic_energy": "O 75%, As 24%"}, {"frequency_cm-1": 402, "symmetry": "B3 (∥ a)", "relative_intensity": 7, "raman_active": true, "kinetic_energy": "O 73%, As 27%"}, {"frequency_cm-1": 498, "symmetry": "B3 (∥ a)", "relative_intensity": 0, "raman_active": true, "kinetic_energy": "O 77%, As 23%"}, {"frequency_cm-1": 499, "symmetry": "A", "relative_intensity": null, "raman_active": true, "kinetic_energy": "O 75%, As 25%"}, {"frequency_cm-1": 520, "symmetry": "B2 (∥ b)", "relative_intensity": 0, "raman_active": true, "kinetic_energy": "O 68%, As 31%"}, {"frequency_cm-1": 546, "symmetry": "B1 (∥ c)", "relative_intensity": 19, "raman_active": true, "kinetic_energy": "O 64%, As 36%"}, {"frequency_cm-1": 552, "symmetry": "A", "relative_intensity": null, "raman_active": true, "kinetic_energy": "O 72%, As 28%"}, {"frequency_cm-1": 579, "symmetry": "B2 (∥ b)", "relative_intensity": 9, "raman_active": true, "kinetic_energy": "O 66%, As 34%"}, {"frequency_cm-1": 766, "symmetry": "B1 (∥ c)", "relative_intensity": 39, "raman_active": true, "kinetic_energy": "O 93%", "motion": "stretches As–O"}, {"frequency_cm-1": 795, "symmetry": "B3 (∥ a)", "relative_intensity": 33, "raman_active": true, "kinetic_energy": "O 89%", "motion": "stretches As–O"}, {"frequency_cm-1": 797, "symmetry": "B2 (∥ b)", "relative_intensity": 69, "raman_active": true, "kinetic_energy": "O 90%", "motion": "stretches As–O"}, {"frequency_cm-1": 825, "symmetry": "A", "relative_intensity": null, "raman_active": true, "kinetic_energy": "O 87%", "motion": "stretches As–O"}, {"frequency_cm-1": 830, "symmetry": "B1 (∥ c)", "relative_intensity": 20, "raman_active": true, "kinetic_energy": "O 88%", "motion": "stretches As–O"}, {"frequency_cm-1": 866, "symmetry": "B1 (∥ c)", "relative_intensity": 68, "raman_active": true, "kinetic_energy": "O 78%, As 22%", "motion": "stretches As–O"}, {"frequency_cm-1": 868, "symmetry": "B3 (∥ a)", "relative_intensity": 49, "raman_active": true, "kinetic_energy": "O 89%", "motion": "stretches As–O"}, {"frequency_cm-1": 885, "symmetry": "B2 (∥ b)", "relative_intensity": 0, "raman_active": true, "kinetic_energy": "O 78%, As 22%", "motion": "stretches As–O"}, {"frequency_cm-1": 894, "symmetry": "B3 (∥ a)", "relative_intensity": 5, "raman_active": true, "kinetic_energy": "O 94%", "motion": "stretches As–O"}, {"frequency_cm-1": 897, "symmetry": "A", "relative_intensity": null, "raman_active": true, "kinetic_energy": "O 96%", "motion": "stretches As–O"}, {"frequency_cm-1": 933, "symmetry": "B1 (∥ c)", "relative_intensity": 0, "raman_active": true, "kinetic_energy": "O 96%", "motion": "stretches As–O"}, {"frequency_cm-1": 944, "symmetry": "A", "relative_intensity": null, "raman_active": true, "kinetic_energy": "O 79%, As 21%", "motion": "stretches As–O"}, {"frequency_cm-1": 946, "symmetry": "B2 (∥ b)", "relative_intensity": 4, "raman_active": true, "kinetic_energy": "O 90%", "motion": "stretches As–O"}, {"frequency_cm-1": 946, "symmetry": "B3 (∥ a)", "relative_intensity": 63, "raman_active": true, "kinetic_energy": "O 83%, As 17%", "motion": "stretches As–O"}, {"frequency_cm-1": 949, "symmetry": "B3 (∥ a)", "relative_intensity": 5, "raman_active": true, "kinetic_energy": "O 89%", "motion": "stretches As–O"}, {"frequency_cm-1": 953, "symmetry": "B1 (∥ c)", "relative_intensity": 0, "raman_active": true, "kinetic_energy": "O 77%, As 23%", "motion": "stretches As–O"}, {"frequency_cm-1": 959, "symmetry": "B2 (∥ b)", "relative_intensity": 100, "raman_active": true, "kinetic_energy": "O 79%, As 21%", "motion": "stretches As–O"}, {"frequency_cm-1": 974, "symmetry": "A", "relative_intensity": null, "raman_active": true, "kinetic_energy": "O 89%", "motion": "stretches As–O"}]}, "structure": {"cell": {"a": 9.034, "b": 11.713, "c": 7.653}, "sites": [["La", "4a", 0.1201, 0, 0], ["As", "4a", 0.7478, 0, 0], ["As", "8c", 0.0188, 0.3241, 0.4561], ["O", "4b", 0, 0.3879, 0.25], ["O", "8c", 0.0097, 0.1868, 0.0471], ["O", "8c", 0.1339, 0.3874, 0.9391], ["O", "8c", 0.1485, 0.025, 0.6742], ["O", "8c", 0.1716, 0.3733, 0.5411]], "relaxed_in": "r²SCAN", "starting_structure": "a guess, made by putting other elements into another crystal's structure, and relaxing or resizing it with learned potentials"}, "ground_state": {"method": "r²SCAN", "program": "dft", "energy_above_hull_meV_per_atom": 31, "magnetic_order": "none"}, "notes_on_the_results": {"notes": ["The Born charges, as means over directions and each element's atoms, are 4.65 for La, 3.64 for As and −1.73 for O. A line's dipole needn't follow from the mean Born charges, since their principal values run from −3.23 to −0.89 for O.", "The polar mode at 12 cm⁻¹ is so soft that a small error in the forces would move it far.", "The lowest vibration at Γ, at 12 cm⁻¹, is too near zero to tell whether the crystal would distort.", "The stiffness against its softest strain is too small, or too uncertain, to tell whether the structure is mechanically stable.", "The remaining notes are on the crystal's structure and ground state.", "Learned potentials relaxed some other structures of this formula and put them higher, and DFT didn't calculate them, so one may still be lower."]}, "run_times": {"this_property": ["r²SCAN DFPT Γ-point phonons, permittivity and Born charges with their ground state (26 atoms, 3×3×3 k-mesh, further k-points of its own for the field's response): 60 s on 16 vCPUs (AMD EPYC)."]}}